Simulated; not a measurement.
{"material": "P4₂/nmc ZrO₂(001) on Fm-3m BaO(100)", "family": "junctions of semiconductors and insulators", "design": {"substrate": "BaO", "film": "ZrO2 P4_2/nmc", "fit": 1}, "method": "One abrupt interface between two stoichiometric slabs in vacuum, at 0 K, with the film strained to the substrate. Indices are on the axes of each space group's standard setting. Each crystal was relaxed beforehand in r²SCAN+rVV10 in VASP. The learned potential PET-MAD ranked its faces and endings, and with D3 chose the arrangement, and but for magnetic metals and some other magnets set the film's thinning and inner displacements and each slab's far face, which DFT holds as they are. r²SCAN+rVV10 in our DFT code (PAW, 480 eV, dipole correction) relaxed up to 6 Å on each side of the interface, and the same atoms of each slab alone, for up to three pairs of endings. The values are those of the pair with the highest work of separation less the cost of its two cuts, which is the potential's less what the bare slabs gain in DFT. Band edges are those of the unstrained bulk crystals in HSE06, plus any spin–orbit shift from r²SCAN in VASP, lined up by the atoms' potentials in each slab's middle, and followed to the interface along any field there.", "check_against_measurements": {"summary": "The valence offsets were compared with published measurements on 103 pairs, whatever face was measured, and the conduction offsets on 40, many of them derived from measured gaps. They were 0.91 and 0.93 eV off (root mean square). Half of the valence offsets were within 0.38 eV, but 19 missed by over 1 eV, and the worst by 3.9 eV. Sorted afterwards, those with a face that is said to be made neutral by a partly filled plane, or with a warning of a field, did no better than predicting no change, and those with a gap of over 6 eV were about 1.2 eV off. The work and the dipole are unchecked. About a fifth of the library was added after this comparison: most of its magnets, ordered alloys and semimetals, every crystal of over 24 atoms, and those with Pr, Nd or a noble gas.", "properties": {"valence offset": {"bar": "missed, with a mean error in a change of 0.92 eV, against a bar of 0.35 and 1.76 for predicting no change", "least_change_taken_as_resolved": "0.95 eV"}, "conduction offset": {"bar": "missed, with a mean error in a change of 0.70 eV, against a bar of 0.35 and 1.42 for predicting no change", "least_change_taken_as_resolved": "0.95 eV"}}}, "known_limit": "Our DFT code often warns that a k-mesh, which is shifted off Γ, lacks the crystal's symmetry. For 107 bulk crystals with that warning, the HSE06 gaps were within 0.1 eV of VASP's. Its effect on the slabs is untested.", "warnings": ["Nothing tests how far the two crystals would react in time, or whether this interface could be grown. Other faces, endings or oxygen contents can give very different values."], "substrate": {"formula": "BaO", "space_group": "Fm-3m", "lattice_lengths_A": [5.516, 5.516, 5.516], "face": "(100)", "cells_in_the_ending": 1, "outer_planes_before_relaxing": "BaO, BaO at 2.8 Å", "on_the_relaxed_bare_face": "each element's outermost atom lies at a depth of 0.0 Å for Ba and 0.1 Å for O", "hse06_gap_eV": 3.23, "r2scan_rvv10_gap_without_spin_orbit_coupling_eV": 2.27, "spin_orbit_coupling_included": true, "bare_ionisation_energy_eV": 4.07, "bare_electron_affinity_eV": 0.84}, "film": {"formula": "ZrO2", "space_group": "P4_2/nmc", "lattice_lengths_A": [3.596, 3.596, 5.201], "face": "(001)", "cells_in_the_ending": 1, "outer_planes_before_relaxing": "O, Zr at 1.0 Å, O at 2.1 Å, O at 2.6 Å", "on_the_relaxed_bare_face": "each element's outermost atom lies at a depth of 0.0 Å for O and 1.0 Å for Zr", "note": "The lattice lengths are the unstrained crystal's, and the bare levels the strained film's.", "hse06_gap_eV": 5.69, "r2scan_rvv10_gap_without_spin_orbit_coupling_eV": 4.58, "spin_orbit_coupling_included": true, "bare_ionisation_energy_eV": 8.99, "bare_electron_affinity_eV": 3.3}, "fit": "5 cells of ZrO₂(001) on 4 of BaO(100), with [2-10] along [011], in 60.9 Å² and 161 atoms; the film is strained by −3.0% and −3.0% in the plane and +1.5% along its normal", "values": {"valence_offset_eV": -4.27, "conduction_offset_eV": -1.8, "work_of_separation_J_per_m2": 0.37, "shortest_distance_across_A": 2.9, "interface_dipole_eV": 0.66, "alignment": "staggered (type II), with the lower conduction edge in ZrO₂ and the higher valence edge in BaO"}, "standard_errors": {}, "definitions": {"valence_offset_eV": "The film's valence edge less the substrate's.", "conduction_offset_eV": "The film's conduction edge less the substrate's.", "work_of_separation_J_per_m2": "The energy to part the interface into two relaxed slabs, with the film still strained.", "shortest_distance_across_A": "The shortest distance between an atom of the substrate and one of the film.", "interface_dipole_eV": "How far joining raises the film's levels against the substrate's, from where a common vacuum level puts them."}, "search": ["the learned potential PET-MAD, with D3's dispersion, relaxed 32 placings, and has a work of separation of 0.64 J/m² for this one", "BaO ends, before relaxing and in one cell of its face, in BaO, BaO at 2.8 Å", "ZrO₂ ends, before relaxing and in one cell of its face, in O, Zr at 1.0 Å, O at 2.1 Å, O at 2.6 Å"], "other_endings": [], "bonding": "shortest distance across 2.90 Å (O–Ba, the film's atom first); contacts within 1.17 times their covalent radii and 0.7 Å of both atoms' shortest: O–Ba 6.6 per nm² at 2.90–3.26 Å, Zr–Ba 3.3 per nm² at 4.21 Å", "structure": {"cell_A": [[7.801, 0.0, 0.0], [0.0, 7.801, 0.0], [0.0, 0.0, 51.2]], "symbols": "Ba O Ba O Ba O Ba O Ba O Ba O Ba O Ba O Ba O Ba O Ba O Ba O Ba O Ba O Ba O Ba O Ba O Ba O Ba O Ba O Ba O Ba O Ba O Ba O Ba O Ba O Ba O Ba O O Zr O O Zr O O Zr O O Zr O O Zr O O Zr O O Zr O O Zr O O Zr O O Zr O O Zr O O Zr O O Zr O O Zr O O Zr O O Zr O O Zr O O Zr O O Zr O O Zr O O Zr O O Zr O O Zr O O Zr O O Zr O O Zr O O Zr O O Zr O O Zr O O Zr O O Zr O O Zr O O Zr O O Zr O O Zr O", "substrate_atoms": 56, "positions_from_the_learned_potential_A": [[7.8, 3.9, 6.89], [1.95, 1.94, 7.03], [1.95, 1.95, 9.62], [7.79, 3.9, 9.56], [-0.0, 3.9, 12.4], [1.95, 1.95, 12.4], [1.95, 1.95, 15.16], [-0.0, 3.9, 15.16], [-0.0, 3.9, 17.92], [1.95, 1.95, 17.92], [1.94, 1.93, 20.71], [7.79, 3.9, 20.7], [0.12, 7.77, 23.58], [1.91, 1.99, 23.27], [7.8, 7.8, 6.89], [1.95, 5.84, 7.03], [1.95, 5.85, 9.62], [7.79, 0.0, 9.56], [0.0, -0.0, 12.4], [1.95, 5.85, 12.4], [1.95, 5.85, 15.16], [0.0, -0.0, 15.16], [0.0, -0.0, 17.92], [1.95, 5.85, 17.92], [1.95, 5.84, 20.7], [0.02, 0.01, 20.62], [7.69, 3.86, 23.48], [2.08, 5.94, 23.24], [3.9, 3.9, 6.89], [5.85, 1.94, 7.03], [5.85, 1.95, 9.62], [3.89, 3.9, 9.56], [3.9, 3.9, 12.4], [5.85, 1.95, 12.4], [5.85, 1.95, 15.16], [3.9, 3.9, 15.16], [3.9, 3.9, 17.92], [5.85, 1.95, 17.92], [5.86, 1.93, 20.7], [3.9, 3.91, 20.66], [4.0, 0.01, 23.44], [5.81, 2.05, 23.26], [3.9, 7.8, 6.89], [5.85, 5.84, 7.03], [5.85, 5.85, 9.62], [3.89, 0.0, 9.56], [3.9, -0.0, 12.4], [5.85, 5.85, 12.4], [5.85, 5.85, 15.16], [3.9, -0.0, 15.16], [3.9, -0.0, 17.92], [5.85, 5.85, 17.92], [5.86, 5.85, 20.7], [3.91, 0.01, 20.62], [3.81, 3.89, 23.48], [6.0, 5.97, 23.24], [3.35, 5.55, 44.31], [4.13, 3.99, 43.32], [5.69, 4.77, 42.33], [3.35, 5.55, 41.65], [4.91, 6.34, 40.63], [5.7, 4.78, 39.59], [3.36, 5.56, 39.02], [4.13, 4.0, 37.97], [5.7, 4.78, 36.91], [3.36, 5.56, 36.41], [4.92, 6.34, 35.33], [5.7, 4.78, 34.27], [3.36, 5.56, 33.76], [4.13, 4.0, 32.69], [5.69, 4.79, 31.61], [3.35, 5.57, 31.07], [4.91, 6.34, 30.06], [5.71, 4.78, 29.0], [3.35, 5.57, 28.35], [4.16, 4.0, 27.43], [5.71, 4.68, 26.34], [4.91, 2.43, 44.31], [5.69, 0.87, 43.32], [7.25, 1.65, 42.33], [4.91, 2.43, 41.65], [6.47, 3.22, 40.63], [7.26, 1.66, 39.59], [4.92, 2.44, 39.02], [5.7, 0.88, 37.97], [7.26, 1.66, 36.91], [4.92, 2.44, 36.41], [6.48, 3.22, 35.33], [7.26, 1.66, 34.27], [4.92, 2.44, 33.76], [5.7, 0.88, 32.69], [7.26, 1.66, 31.61], [4.91, 2.44, 31.07], [6.48, 3.2, 30.05], [7.29, 1.66, 28.98], [4.94, 2.42, 28.35], [5.72, 0.89, 27.34], [7.32, 1.63, 26.33], [0.23, 3.99, 44.31], [1.01, 2.43, 43.32], [2.57, 3.21, 42.33], [0.23, 3.99, 41.65], [1.79, 4.78, 40.63], [2.58, 3.22, 39.59], [0.24, 4.0, 39.02], [1.01, 2.44, 37.97], [2.57, 3.22, 36.91], [0.24, 4.0, 36.41], [1.79, 4.78, 35.33], [2.58, 3.22, 34.27], [0.24, 4.0, 33.76], [1.01, 2.44, 32.69], [2.57, 3.23, 31.61], [0.23, 4.0, 31.05], [1.8, 4.78, 30.05], [2.6, 3.22, 28.99], [0.26, 3.99, 28.29], [1.07, 2.45, 27.34], [2.62, 3.31, 26.33], [1.79, 0.87, 44.31], [2.57, 7.11, 43.32], [4.13, 0.09, 42.33], [1.79, 0.87, 41.65], [3.35, 1.66, 40.63], [4.14, 0.1, 39.59], [1.8, 0.88, 39.02], [2.57, 7.12, 37.97], [4.14, 0.1, 36.91], [1.8, 0.88, 36.41], [3.36, 1.66, 35.33], [4.14, 0.1, 34.27], [1.8, 0.88, 33.76], [2.57, 7.12, 32.69], [4.13, 0.1, 31.61], [1.79, 0.88, 31.06], [3.36, 1.64, 30.05], [4.14, 0.1, 28.99], [1.82, 0.88, 28.3], [2.55, 7.1, 27.36], [4.13, 0.09, 26.34], [6.47, 7.11, 44.31], [7.25, 5.55, 43.32], [1.01, 6.33, 42.33], [6.47, 7.11, 41.65], [0.23, 0.09, 40.63], [1.02, 6.34, 39.59], [6.48, 7.12, 39.02], [7.26, 5.56, 37.97], [1.01, 6.34, 36.91], [6.48, 7.12, 36.41], [0.23, 0.1, 35.33], [1.02, 6.34, 34.27], [6.48, 7.12, 33.76], [7.26, 5.56, 32.69], [1.01, 6.34, 31.61], [6.47, 7.13, 31.06], [0.24, 0.1, 30.05], [1.01, 6.34, 28.98], [6.46, 7.13, 28.31], [7.23, 5.55, 27.37], [0.93, 6.41, 26.34]], "relaxed_positions_A": [[7.8, 3.9, 6.89], [1.95, 1.94, 7.03], [1.95, 1.95, 9.62], [7.79, 3.9, 9.56], [0.0, 3.9, 12.4], [1.95, 1.95, 12.4], [1.95, 1.95, 15.16], [0.0, 3.9, 15.16], [0.0, 3.9, 17.92], [1.95, 1.95, 17.92], [1.95, 1.94, 20.71], [7.79, 3.9, 20.84], [0.07, 7.8, 23.51], [1.92, 1.95, 23.32], [7.8, 7.8, 6.89], [1.95, 5.84, 7.03], [1.95, 5.85, 9.62], [7.79, 0.0, 9.56], [0.0, 0.0, 12.4], [1.95, 5.85, 12.4], [1.95, 5.85, 15.16], [0.0, 0.0, 15.16], [0.0, 0.0, 17.92], [1.95, 5.85, 17.92], [1.95, 5.86, 20.7], [0.02, 0.01, 20.75], [7.75, 3.9, 23.46], [2.06, 5.88, 23.28], [3.9, 3.9, 6.89], [5.85, 1.94, 7.03], [5.85, 1.95, 9.62], [3.89, 3.9, 9.56], [3.9, 3.9, 12.4], [5.85, 1.95, 12.4], [5.85, 1.95, 15.16], [3.9, 3.9, 15.16], [3.9, 3.9, 17.92], [5.85, 1.95, 17.92], [5.86, 1.94, 20.71], [3.9, 3.9, 20.78], [3.96, -0.0, 23.41], [5.81, 1.99, 23.33], [3.9, 7.8, 6.89], [5.85, 5.84, 7.03], [5.85, 5.85, 9.62], [3.89, 0.0, 9.56], [3.9, 0.0, 12.4], [5.85, 5.85, 12.4], [5.85, 5.85, 15.16], [3.9, 0.0, 15.16], [3.9, 0.0, 17.92], [5.85, 5.85, 17.92], [5.86, 5.86, 20.7], [3.91, 0.01, 20.71], [3.85, 3.89, 23.45], [5.96, 5.94, 23.29], [3.36, 5.55, 44.25], [4.14, 3.99, 43.25], [5.7, 4.77, 42.26], [3.36, 5.55, 41.58], [4.91, 6.34, 40.57], [5.7, 4.78, 39.53], [3.36, 5.56, 38.96], [4.14, 4.0, 37.91], [5.7, 4.78, 36.84], [3.36, 5.56, 36.34], [4.92, 6.34, 35.27], [5.7, 4.78, 34.2], [3.36, 5.56, 33.7], [4.14, 4.0, 32.63], [5.7, 4.78, 31.59], [3.36, 5.56, 31.02], [4.91, 6.36, 29.98], [5.69, 4.78, 28.96], [3.34, 5.57, 28.3], [4.15, 4.0, 27.35], [5.71, 4.67, 26.3], [4.92, 2.43, 44.25], [5.7, 0.87, 43.25], [7.26, 1.65, 42.26], [4.92, 2.43, 41.58], [6.47, 3.22, 40.57], [7.26, 1.66, 39.53], [4.92, 2.44, 38.96], [5.7, 0.88, 37.91], [7.26, 1.66, 36.84], [4.92, 2.44, 36.34], [6.48, 3.22, 35.27], [7.26, 1.66, 34.2], [4.92, 2.44, 33.7], [5.7, 0.88, 32.63], [7.26, 1.66, 31.58], [4.92, 2.44, 31.02], [6.48, 3.21, 29.97], [7.27, 1.66, 28.94], [4.93, 2.41, 28.29], [5.72, 0.9, 27.24], [7.33, 1.62, 26.28], [0.24, 3.99, 44.25], [1.02, 2.43, 43.25], [2.58, 3.21, 42.26], [0.24, 3.99, 41.58], [1.79, 4.78, 40.57], [2.58, 3.22, 39.53], [0.24, 4.0, 38.96], [1.02, 2.44, 37.91], [2.58, 3.22, 36.84], [0.24, 4.0, 36.34], [1.8, 4.78, 35.27], [2.58, 3.22, 34.2], [0.24, 4.0, 33.7], [1.02, 2.44, 32.63], [2.58, 3.22, 31.58], [0.24, 4.0, 31.01], [1.8, 4.79, 29.97], [2.59, 3.22, 28.96], [0.25, 3.99, 28.26], [1.07, 2.45, 27.26], [2.6, 3.32, 26.3], [1.8, 0.87, 44.25], [2.58, 7.11, 43.25], [4.14, 0.09, 42.26], [1.8, 0.87, 41.58], [3.35, 1.66, 40.57], [4.14, 0.1, 39.53], [1.8, 0.88, 38.96], [2.58, 7.12, 37.91], [4.14, 0.1, 36.84], [1.8, 0.88, 36.34], [3.36, 1.66, 35.27], [4.14, 0.1, 34.2], [1.8, 0.88, 33.7], [2.58, 7.12, 32.63], [4.14, 0.1, 31.58], [1.8, 0.88, 31.02], [3.36, 1.65, 29.98], [4.12, 0.09, 28.96], [1.81, 0.88, 28.26], [2.53, 7.1, 27.27], [4.12, 0.08, 26.3], [6.48, 7.11, 44.25], [7.26, 5.55, 43.25], [1.02, 6.33, 42.26], [6.48, 7.11, 41.58], [0.23, 0.1, 40.57], [1.02, 6.34, 39.53], [6.48, 7.12, 38.96], [7.26, 5.56, 37.91], [1.02, 6.34, 36.84], [6.48, 7.12, 36.34], [0.24, 0.1, 35.27], [1.02, 6.34, 34.2], [6.48, 7.12, 33.7], [7.26, 5.56, 32.63], [1.02, 6.34, 31.58], [6.48, 7.12, 31.02], [0.23, 0.11, 29.97], [0.99, 6.34, 28.95], [6.43, 7.13, 28.26], [7.21, 5.55, 27.3], [0.91, 6.41, 26.3]], "largest_force_eV_per_A": 0.031}, "notes_on_the_results": {"warnings": ["In the slab of ZrO₂, the elements' potentials have shifted from the bulk's by amounts that differ by 0.43 eV, and their mean places its edges."]}, "run_times": ["structure search with the learned potential PET-MAD and D3 (161 atoms): 208 s on 16 vCPUs (Intel Xeon).", "r²SCAN+rVV10 potentials and edges of a bulk crystal in our DFT code, 2 runs (2 to 6 atoms): 4 s each on 16 vCPUs (AMD EPYC).", "HSE06 band edges of a bulk crystal in our DFT code, 2 runs (2 to 6 atoms): 5 to 6 s each on 16 vCPUs (AMD EPYC).", "r²SCAN+rVV10 relaxation of a slab in our DFT code, 3 runs (56 to 161 atoms): 21 to 226 s each on 16 vCPUs (AMD EPYC).", "r²SCAN+rVV10 single point of a slab in our DFT code, 3 runs (56 to 161 atoms): 20 to 357 s each on 16 vCPUs (AMD EPYC)."]}